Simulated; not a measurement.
{"title": "Ordered monolayers of R–COOH (R = undecyl) on bare Rh(111)", "method": "Plane-wave PAW DFT in VASP 6.6.1, at 0 K with no vibrations. rev-vdW-DF2 relaxed the structures, and r²SCAN+rVV10, optB88-vdW and BEEF-vdW are single points on those. The three vdW-DFs use VASP's recommended PAW datasets at 500 eV, and r²SCAN+rVV10 harder ones at 600 eV. The single points have real-space projectors, a dipole correction and on a metal a finer mesh of k-points than the relaxations. Smearing is Gaussian, of 0.15 eV on a metal and otherwise 0.03, and energies are extrapolated to none. At each density, rigid molecules with extended chains were packed from random starts, the learned potential PET-MAD-S with D3 relaxed and varied the best of those, and DFT relaxed the lowest few. The free molecule is the lowest of up to four conformers, with its chain extended.", "known_errors": "This kind of calculation missed our marks against measured monolayers, each of which was compared at its measured density, or else at the one with the lowest energy per molecule. For 33 layers the change of work function was off by 0.5 to 0.6 eV (69 to 87%, by the functional), mostly too negative, which is about as poor as guessing one value. Only 8 of those were measured from a clean face, and there rev-vdW-DF2 was off by 0.4 eV (56%). The tilts of 22 were off by 23° (109%), mostly too large. The thicknesses of 13 were off by 18%, and the densities of 18 by 19%, both mostly too small. The energies are unchecked. A second, harder search of 55 random layers found a packing over 0.1 eV lower for 3 of them, by up to 0.3 eV (16%). It moved their changes of work function, which depend strongly on the packing, by about 0.14 eV (12%) on average, and by up to 1.6 eV. Finer k-points moved 16 layers' energies by at most 0.02 eV (0.3% on average). The layer is a perfect crystal with at most three molecules in its cell, on a flat face. So small a cell can space the heads unevenly, which overstates a layer's crowding. A real layer has disordered chains, domains and pinholes, and may rebuild the face, as thiolates do on Cu, Ag and Au by binding adatoms. The search started from the stated form of the head, with acidic protons free to move, so another form may be lower. No barrier to forming the layer, or to its falling apart, was calculated. The energies leave out the entropy that a gas loses on binding, and any solvent, so they don't by themselves say which density forms. ", "face": {"name": "bare Rh(111)", "made": "The slab was cut from the bulk crystal, with 4 atomic layers. The lowest 2 are held at the bulk's places. It keeps the lattice constants of r²SCAN+rVV10, and was relaxed again in each layer's own cell.", "caveat": "In r²SCAN+rVV10 this slab is slightly lower with weak magnetic moments, which are probably an artefact of the functional."}, "molecule": {"formula": "C₁₂H₂₄O₂", "smiles": "OC(=O)CCCCCCCCCCC", "R": "undecyl"}, "equation": "R–COOH → RCOO* + ½ H₂", "notation": "* marks what is on the face, and a negative energy is downhill from the clean face and the gas. A tilt is from the face's normal, and the thickness runs from the clean face's highest atom to each molecule's highest, both other than H, and is averaged over the cell's molecules. The change of work function is that of the vacuum level over the face, against that under the slab.", "layers": [{"molecules_per_nm²": 5.36, "area_per_molecule_Å²": 18.6, "molecules_in_the_cell": 1, "k_points": "10×10", "energy_of_the_equation_per_molecule_eV": {"rev-vdW-DF2": -1.65, "r²SCAN+rVV10": -1.83, "optB88-vdW": -2.13, "BEEF-vdW": -1.31}, "energy_per_area_in_rev-vdW-DF2_eV_per_nm²": -8.9, "change_of_work_function_eV": {"rev-vdW-DF2": -1.76, "r²SCAN+rVV10": -1.69, "optB88-vdW": -1.71, "BEEF-vdW": -1.54}, "work_function_of_the_clean_slab_eV": {"rev-vdW-DF2": 5.46, "r²SCAN+rVV10": 5.25, "optB88-vdW": 5.47, "BEEF-vdW": 5.36}, "tilt_of_each_tail_degrees": [3], "thickness_Å": 16.7, "gauche_bonds_within_the_cell's_tails": 0, "each_molecule's_bonds_to_the_face_Å": ["O–Rh 2.08, O–Rh 2.08"], "packings_relaxed_with_the_potential": 56, "DFT's_other_packings_above_it_eV_per_molecule": [0.0, 0.01]}, {"molecules_per_nm²": 4.6, "area_per_molecule_Å²": 21.7, "molecules_in_the_cell": 2, "k_points": "5×9", "energy_of_the_equation_per_molecule_eV": {"rev-vdW-DF2": -1.68, "r²SCAN+rVV10": -1.89, "optB88-vdW": -2.15, "BEEF-vdW": -1.21}, "energy_per_area_in_rev-vdW-DF2_eV_per_nm²": -7.7, "change_of_work_function_eV": {"rev-vdW-DF2": -1.55, "r²SCAN+rVV10": -1.48, "optB88-vdW": -1.5, "BEEF-vdW": -1.32}, "work_function_of_the_clean_slab_eV": {"rev-vdW-DF2": 5.46, "r²SCAN+rVV10": 5.25, "optB88-vdW": 5.47, "BEEF-vdW": 5.36}, "tilt_of_each_tail_degrees": [35, 37], "thickness_Å": 14.4, "gauche_bonds_within_the_cell's_tails": 0, "each_molecule's_bonds_to_the_face_Å": ["O–Rh 2.07, O–Rh 2.11", "O–Rh 2.08, O–Rh 2.08"], "packings_relaxed_with_the_potential": 80, "DFT's_other_packings_above_it_eV_per_molecule": [0.0, 0.15]}, {"molecules_per_nm²": 4.02, "area_per_molecule_Å²": 24.9, "molecules_in_the_cell": 1, "k_points": "9×9", "energy_of_the_equation_per_molecule_eV": {"rev-vdW-DF2": -1.7, "r²SCAN+rVV10": -1.9, "optB88-vdW": -2.16, "BEEF-vdW": -1.29}, "energy_per_area_in_rev-vdW-DF2_eV_per_nm²": -6.8, "change_of_work_function_eV": {"rev-vdW-DF2": -1.48, "r²SCAN+rVV10": -1.42, "optB88-vdW": -1.43, "BEEF-vdW": -1.28}, "work_function_of_the_clean_slab_eV": {"rev-vdW-DF2": 5.47, "r²SCAN+rVV10": 5.24, "optB88-vdW": 5.46, "BEEF-vdW": 5.36}, "tilt_of_each_tail_degrees": [45], "thickness_Å": 13.1, "gauche_bonds_within_the_cell's_tails": 0, "each_molecule's_bonds_to_the_face_Å": ["O–Rh 2.08, O–Rh 2.08"], "packings_relaxed_with_the_potential": 71, "DFT's_other_packings_above_it_eV_per_molecule": [0.02, 0.02]}], "between_the_densities": {"molecules_per_nm²_with_the_lowest_energy_per_molecule": {"rev-vdW-DF2": 4.02, "r²SCAN+rVV10": 4.02, "optB88-vdW": 4.02, "BEEF-vdW": 5.36}, "one_density_is_within_0.05_eV_of_the_lowest_in_every_method": true, "energy_of_each_added_molecule_eV": {"from 4.02 to 4.60 per nm²": {"rev-vdW-DF2": -1.6, "r²SCAN+rVV10": -1.8, "optB88-vdW": -2.1, "BEEF-vdW": -0.7}, "from 4.60 to 5.36 per nm²": {"rev-vdW-DF2": -1.5, "r²SCAN+rVV10": -1.5, "optB88-vdW": -2.0, "BEEF-vdW": -1.9}}, "note": "An added molecule's energy is a small difference between two layers, which magnifies their errors several times."}, "structure_of_one_layer": {"molecules_per_nm²": 4.6, "cell_Å": [[-6.696, -6.959, 0.0], [4.018, -2.32, 0.0], [0.0, 0.0, 42.0]], "atoms_Å": ["Rh 2.68 -3.09 1.00 held", "Rh 0.00 -1.55 3.19 held", "Rh 1.35 -2.32 5.35", "Rh 2.67 -3.09 7.58", "Rh 0.00 -3.09 1.00 held", "Rh 1.34 -3.87 3.19 held", "Rh -1.34 -2.32 5.38", "Rh -0.00 -3.09 7.50", "Rh -2.68 -7.73 1.00 held", "Rh -5.36 -6.19 3.19 held", "Rh -4.01 -6.95 5.39", "Rh -2.69 -7.74 7.61", "Rh 1.34 -0.77 1.00 held", "Rh 2.68 -1.55 3.19 held", "Rh 0.01 -0.00 5.36", "Rh 1.33 -0.78 7.48", "Rh -1.34 -5.41 1.00 held", "Rh 0.00 -6.19 3.19 held", "Rh -2.67 -4.64 5.36", "Rh -1.33 -5.40 7.48", "Rh -4.02 -5.41 1.00 held", "Rh -2.68 -6.19 3.19 held", "Rh -1.35 -6.97 5.38", "Rh -4.02 -5.40 7.58", "Rh -2.68 -3.09 1.00 held", "Rh -1.34 -3.87 3.19 held", "Rh 0.01 -4.65 5.35", "Rh -2.68 -3.08 7.58", "O 2.77 -2.99 9.64", "C 3.41 -2.06 10.25", "O 3.94 -1.04 9.71", "C 3.50 -2.23 11.76", "C 4.80 -1.70 12.38", "C 4.93 -2.10 13.85", "C 6.21 -1.58 14.51", "C 6.36 -2.01 15.97", "C 7.65 -1.49 16.61", "C 7.83 -1.95 18.06", "C 9.12 -1.44 18.70", "C 9.31 -1.91 20.14", "C 10.60 -1.40 20.79", "C 10.77 -1.87 22.23", "H 3.38 -3.30 11.96", "H 2.63 -1.72 12.20", "H 4.84 -0.61 12.28", "H 5.66 -2.08 11.80", "H 4.05 -1.74 14.41", "H 4.91 -3.21 13.93", "H 7.09 -1.93 13.93", "H 6.23 -0.48 14.45", "H 6.35 -3.11 16.03", "H 5.49 -1.66 16.55", "H 8.52 -1.82 16.01", "H 7.66 -0.38 16.57", "H 6.96 -1.62 18.66", "H 7.82 -3.05 18.09", "H 9.13 -0.33 18.67", "H 9.99 -1.76 18.09", "H 9.30 -3.02 20.16", "H 8.44 -1.59 20.75", "H 10.61 -0.29 20.75", "H 11.46 -1.73 20.18", "H 10.77 -2.97 22.30", "H 11.72 -1.50 22.67", "H 9.95 -1.50 22.86", "O 0.18 -7.55 9.64", "C 1.01 -6.74 10.17", "O 1.46 -5.67 9.64", "C 1.56 -7.14 11.52", "C 2.58 -6.21 12.17", "C 3.17 -6.87 13.41", "C 4.16 -6.02 14.20", "C 4.73 -6.79 15.40", "C 5.69 -5.98 16.27", "C 6.24 -6.78 17.45", "C 7.19 -5.97 18.35", "C 7.72 -6.77 19.54", "C 8.67 -5.96 20.43", "C 9.18 -6.75 21.63", "H 2.01 -8.13 11.33", "H 0.71 -7.34 12.20", "H 2.10 -5.25 12.43", "H 3.37 -5.97 11.44", "H 2.35 -7.18 14.09", "H 3.67 -7.81 13.10", "H 4.98 -5.69 13.54", "H 3.66 -5.10 14.56", "H 5.25 -7.69 15.03", "H 3.90 -7.15 16.02", "H 6.54 -5.61 15.65", "H 5.17 -5.07 16.64", "H 5.39 -7.15 18.06", "H 6.76 -7.68 17.08", "H 6.66 -5.07 18.71", "H 8.04 -5.60 17.74", "H 8.25 -7.67 19.17", "H 6.87 -7.14 20.14", "H 8.15 -5.05 20.78", "H 9.53 -5.61 19.82", "H 9.71 -7.67 21.31", "H 9.87 -6.16 22.25", "H 8.34 -7.06 22.28"]}, "run_times": ["rev-vdW-DF2 relaxation of a molecule in VASP, with the learned potential PET-MAD-S choosing the steps, 2 runs (38 atoms): 547 to 549 s each on 32 vCPUs (AMD EPYC).", "single points of a molecule in VASP, in rev-vdW-DF2, optB88-vdW, BEEF-vdW (38 atoms): 533 s on 32 vCPUs (AMD EPYC).", "single points of a molecule in VASP, in r²SCAN+rVV10 (38 atoms): 637 s on 32 vCPUs (AMD EPYC).", "rev-vdW-DF2 relaxation of a molecule in VASP, with the learned potential PET-MAD-S choosing the steps (2 atoms): 160 s on 8 vCPUs (AMD EPYC).", "single points of a molecule in VASP, in rev-vdW-DF2, optB88-vdW, BEEF-vdW (2 atoms): 206 s on 8 vCPUs (AMD EPYC).", "single points of a molecule in VASP, in r²SCAN+rVV10 (2 atoms): 183 s on 8 vCPUs (AMD EPYC).", "search over packings with the learned potential PET-MAD-S and D3, 2 runs (49 to 53 atoms): 259 to 350 s each on 16 vCPUs (AMD EPYC).", "rev-vdW-DF2 relaxation in VASP, with the learned potential PET-MAD-S choosing the steps, 11 runs (12 to 49 atoms): 837 to 4,140 s each on 16 vCPUs (AMD EPYC, Intel Xeon).", "single points in VASP, in rev-vdW-DF2, optB88-vdW, BEEF-vdW, 6 runs (12 to 49 atoms): 2,580 to 6,991 s each on 16 vCPUs (AMD EPYC, Intel Xeon).", "single points in VASP, in r²SCAN+rVV10, 6 runs (12 to 102 atoms): 3,067 to 16,849 s each on 32 vCPUs (AMD EPYC).", "single points in VASP, in rev-vdW-DF2, with spin (49 atoms): 1,386 s on 16 vCPUs (AMD EPYC).", "search over packings with the learned potential PET-MAD-S and D3 (102 atoms): 578 s on 32 vCPUs (AMD EPYC).", "rev-vdW-DF2 relaxation in VASP, with the learned potential PET-MAD-S choosing the steps, 6 runs (53 to 102 atoms): 971 to 5,519 s each on 32 vCPUs (AMD EPYC, Intel Xeon).", "single points in VASP, in rev-vdW-DF2, optB88-vdW, BEEF-vdW, 4 runs (53 to 102 atoms): 2,102 to 7,701 s each on 32 vCPUs (AMD EPYC, Intel Xeon).", "single points in VASP, in rev-vdW-DF2, with spin, 2 runs (53 to 102 atoms): 967 to 2,652 s each on 32 vCPUs (AMD EPYC, Intel Xeon)."]}